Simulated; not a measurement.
{"formula": "Bi6TiV2O16", "space_group": "C2", "property": "elastic stiffness", "method": {"name": "r²SCAN, from the stresses under strains of about 1% with the atoms relaxed, at 0 K", "program": "dft", "known_error": "In our tests of r²SCAN on semiconductors and insulators without moments, the bulk modulus was typically 6% from the measured one (167 crystals), and the shear modulus 4%, mostly too high (57)."}, "notes": ["The constants are the independent ones, in Voigt's notation, with x along a and y in the plane of a and b.", "The first three moduli are a polycrystal's, as Hill's means of Reuss's and Voigt's bounds, and they give the sound speeds and the Debye temperature. The hydrostatic bulk modulus is a single crystal's, in the limit of zero pressure. The minimum conductivity is Cahill's estimate of what vibrations alone would carry in the same solid fully disordered, at high temperature, and isn't the crystal's.", "An elastically stable crystal can still have unstable vibrations.", "The values leave out spin–orbit coupling."], "values": {"bulk_modulus_GPa": 59.1, "shear_modulus_GPa": 31.5, "young_modulus_GPa": 80.3, "poisson_ratio": 0.27, "elastically_stable": true, "elastic_constants_GPa": {"C11": 84.0, "C12": 24.5, "C13": 47.1, "C22": 133, "C23": 28.8, "C33": 135, "C44": 35.7, "C55": 41.2, "C66": 14.9, "C15": -11.9, "C25": -3.3, "C35": -7.5, "C46": 4.5}, "density_g_per_cm3": 7.58, "hydrostatic_bulk_modulus_GPa": 56.8, "bulk_modulus_bounds_GPa": [56.8, 61.3], "shear_modulus_bounds_GPa": [28.0, 35.1], "universal_anisotropy_index": 1.4, "bulk_over_shear_modulus": 1.87, "young_moduli_along_x_y_z_GPa": [63.9, 123, 107], "linear_compressibilities_along_x_y_z_per_TPa": [9.01, 5.24, 3.35], "longitudinal_sound_speed_km_per_s": 3.65, "transverse_sound_speed_km_per_s": 2.04, "mean_sound_speed_km_per_s": 2.27, "debye_temperature_K": 277, "minimum_lattice_thermal_conductivity_W_per_m_K": 0.72}, "structure": {"cell": {"a": 15.642, "b": 5.554, "c": 11.473, "beta": 133.17}, "sites": [["Bi", "4c", 0.0059, 0, 0.3481], ["Bi", "4c", 0.164, 0.4983, 0.6794], ["Bi", "4c", 0.1757, 0.5588, 0.0157], ["Ti", "2a", 0, 0.966, 0], ["V", "4c", 0.1341, 0.4544, 0.2794], ["O", "2b", 0, 0.2461, 0.5], ["O", "2b", 0, 0.7611, 0.5], ["O", "4c", 0.0443, 0.6943, 0.1606], ["O", "4c", 0.0575, 0.1956, 0.1632], ["O", "4c", 0.1468, 0.4368, 0.4359], ["O", "4c", 0.1468, 0.7355, 0.8224], ["O", "4c", 0.1473, 0.915, 0.0664], ["O", "4c", 0.1499, 0.2307, 0.8182], ["O", "4c", 0.263, 0.4749, 0.3267]], "relaxed_in": "r²SCAN", "starting_structure": "a guess, made by putting other elements into another crystal's structure, and relaxing or resizing it with learned potentials"}, "ground_state": {"method": "r²SCAN", "program": "dft", "energy_above_hull_meV_per_atom": 0, "magnetic_order": "none"}, "notes_on_the_results": {"notes": ["The remaining notes are on the crystal's structure and ground state.", "Without spin–orbit coupling, a wide gap in r²SCAN of an oxide of Bi is typically within about 10% of the measured edge of absorption."]}, "run_times": {"this_property": ["r²SCAN relaxation in a fixed cell for the elastic constants, 9 runs (25 atoms, 48 k-points): from 32 s (5 steps) to 1.9 min (10 steps) on 16 vCPUs (AMD EPYC), summing to 9.2 min."]}}